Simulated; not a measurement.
{"subject": "Segregation of N to the Σ9 (221)[1-10] symmetric tilt boundary of Mo (bcc)", "series": ["Guests at the Σ9 (221)[1-10] symmetric tilt boundary of Mo (bcc), in which the guest changes", "N at the grain boundaries of Mo (bcc), in which the boundary changes", "N at the Σ9 (221)[1-10] symmetric tilt boundary of bcc metals, in which the host changes"], "method": "Plane-wave PAW r²SCAN, at a cutoff of 510 eV, with no spin–orbit coupling, zero-point energy or entropy. The periodic cell has 144 sites and one guest for every 0.89 nm² of the boundary, 9.5 Å from its images. Its size is fixed, and its second boundary, whose atoms are held, is 12.9 Å away. The learned potential PET-MAD proposed forms at the boundary from 78 starts. r²SCAN relaxed 7 of those forms, mostly the likeliest to be lowest. The perfect crystal, in a cell of 128 sites, was searched likewise. The starts had the guest both on sites and in holes, and an atom that it replaces goes to the perfect crystal. A guest beside a vacancy wasn't tried, and a large one may lie lower there. Relaxations ran to 0.015 eV/Å, looser than the program's default, on 4 k-points with a Gaussian smearing of 0.25 eV. Each energy is a single point on 26 k-points, at a smearing of 0.15 eV, with a search for lower electronic states, extrapolated to no smearing. In those the program solves a few k-points and interpolates to the rest, which isn't its default, and the search's trials take a coarser mesh. The other cells' meshes are about as dense. The other methods are such single points on r²SCAN's lowest structures, scaled to their own volume of Mo: PBEsol (480 eV, lengths × 0.9932) and RPBE (480 eV, lengths × 1.008). Neighbours are an element's atoms up to 1.25 times as far as its nearest. A segregation energy is a form's energy less that of the guest's lowest form in the perfect crystal, so a negative one means that the boundary binds it. Whether the guest would dissolve or precipitate isn't tested.", "known_errors": "In our tests on 14 cases in metals, twice the area moved the lowest segregation energy by 0.04 eV on average (6% of the mean size, and at most 0.20 eV), and the change in the work of separation by 0.05 eV on average (5% of the mean size, and at most 0.39 eV). Harder searches on other potentials found a form over 0.05 eV lower, in the bulk or at the boundary, in none of 40 random cases, and on the faces in 1 of 40.", "lab_check": "This sort missed its lab check, of segregation energies in metals. Differences between guests' enthalpies in one metal were off by 0.43 eV, or 139% of their measured size. The median of three of our higher-energy boundaries stood for a polycrystal. Ours is the lowest site's energy at 0 K, while a measurement is made hot, and averages over many sites.", "clean_boundary": {"method": "r²SCAN", "crystal": "bcc", "sigma": 9, "disorientation_deg": 38.94, "energy_J_m2": 2.258, "excess_volume_A": 0.25, "work_of_separation_J_m2": 4.32, "roomiest_hole_radius_A": 2.11, "roomiest_hole_radius_in_the_bulk_A": 1.76, "repeat_in_coincidence_cells": 1, "found_by": "A search of 2,427 trials on interatomic potentials, ranked by the learned PET-MAD, varied the grains' slide, the boundary's number of atoms and its repeat, at the crystal's composition. r²SCAN relaxed the lowest candidates, and this is the lowest of those that ended soundly, or the simplest that ties with it. Another form lies within 3% of its energy."}, "in_the_perfect_crystal": [{"form": "interstitial", "r²SCAN": {"nearest_site_of_the_clean_cell_A": 1.58, "guest_to_neighbours_A": {"Mo": [1.93, 1.93, 2.19, 2.19, 2.19, 2.19]}, "guest_Voronoi_volume_A3": 9.2, "largest_move_of_the_host_A": 0.35, "guest_Bader_charge_e": -1.54}}, {"form": "in place of Mo", "r²SCAN": {"site_without_the_guest": {"neighbours": "14 Mo at a mean 2.91 Å", "Voronoi_volume_A3": 15.6}, "guest_off_that_site_A": 1.37, "guest_to_neighbours_A": {"Mo": [2.03, 2.12, 2.12, 2.12, 2.12]}, "guest_Voronoi_volume_A3": 12.8, "largest_move_of_the_host_A": 0.25, "guest_Bader_charge_e": -1.41, "above_the_lowest_eV": 1.05}}], "at_the_boundary": [{"form": "interstitial, 0.8 Å from the plane", "such_places_per_nm2": 3.36, "r²SCAN": {"nearest_site_of_the_clean_cell_A": 1.77, "guest_to_neighbours_A": {"Mo": [2.02, 2.04, 2.06, 2.08, 2.08]}, "guest_Voronoi_volume_A3": 11.2, "largest_move_of_the_host_A": 0.25, "guest_Bader_charge_e": -1.44, "segregation_energy_eV": -2.38}}, {"form": "interstitial, 0.6 Å from the plane", "such_places_per_nm2": 6.72, "r²SCAN": {"nearest_site_of_the_clean_cell_A": 1.9, "guest_to_neighbours_A": {"Mo": [2.09, 2.09, 2.11, 2.11, 2.12, 2.16]}, "guest_Voronoi_volume_A3": 9.9, "largest_move_of_the_host_A": 0.19, "guest_Bader_charge_e": -1.53, "segregation_energy_eV": -2.27}}, {"form": "interstitial, 1.8 Å from the plane", "such_places_per_nm2": 3.36, "r²SCAN": {"nearest_site_of_the_clean_cell_A": 1.34, "guest_to_neighbours_A": {"Mo": [2.05, 2.05, 2.08, 2.09, 2.09]}, "guest_Voronoi_volume_A3": 11.3, "largest_move_of_the_host_A": 0.9, "guest_Bader_charge_e": -1.44, "segregation_energy_eV": -2.2}}, {"form": "interstitial, 0.9 Å from the plane", "such_places_per_nm2": 6.72, "r²SCAN": {"nearest_site_of_the_clean_cell_A": 1.91, "guest_to_neighbours_A": {"Mo": [2.1, 2.12, 2.15, 2.16, 2.18, 2.21]}, "guest_Voronoi_volume_A3": 10.5, "largest_move_of_the_host_A": 0.19, "guest_Bader_charge_e": -1.51, "segregation_energy_eV": -2.1}}, {"form": "interstitial, 2.0 Å from the plane", "such_places_per_nm2": 6.72, "r²SCAN": {"nearest_site_of_the_clean_cell_A": 1.4, "guest_to_neighbours_A": {"Mo": [2.1, 2.12, 2.12, 2.13, 2.2, 2.27]}, "guest_Voronoi_volume_A3": 10.6, "largest_move_of_the_host_A": 0.88, "guest_Bader_charge_e": -1.5, "segregation_energy_eV": -1.86}}, {"form": "interstitial, 2.1 Å from the plane", "such_places_per_nm2": 6.72, "r²SCAN": {"nearest_site_of_the_clean_cell_A": 1.41, "guest_to_neighbours_A": {"Mo": [2.02, 2.03, 2.13, 2.14, 2.2, 2.2]}, "guest_Voronoi_volume_A3": 9.9, "largest_move_of_the_host_A": 0.76, "guest_Bader_charge_e": -1.52, "segregation_energy_eV": -1.54}}], "lowest_form": {"segregation_energy_eV": {"r²SCAN": -2.38, "PBEsol": -2.35, "RPBE": -2.21}, "agreement": "The methods agree on the sign. In r²SCAN, PBEsol and RPBE the boundary binds the guest. They span 0.17 eV, or 7% of the largest."}, "cohesion": {"method": "The cell is parted at the weakest cut that was found for the clean boundary (others may be as weak) by 13 Å of vacuum, with a dipole correction, and relaxed. The change in the work of separation is the guest's energy on the faces less that in its lowest form at the boundary (Rice and Wang's measure), so a positive one strengthens it and a negative one embrittles it. This is ideal brittle parting, with no plasticity, and it matters only as far as the guest gathers there. r²SCAN relaxed 7 of the potential's forms on the faces.", "lab_check": "This sort passed its lab check, of the sign of a guest's effect on cohesion in metals. Most of those measurements are loose, and the size of the change is unchecked.", "with_the_guest_in_its_lowest_form_on_or_just_under_either_face": {"form": "added, 0.7 Å beyond the outermost plane of a face", "r²SCAN": {"guest_to_neighbours_A": {"Mo": [1.92, 1.99, 2.03]}, "largest_move_of_the_host_A": 0.24, "guest_Bader_charge_e": -1.28, "change_in_work_function_eV": 0.13, "segregation_energy_eV": -2.4}, "change_in_work_of_separation_eV_per_guest": {"r²SCAN": -0.02, "PBEsol": 0.03, "RPBE": -0.18}, "at_this_coverage": {"r²SCAN": {"J_m2": 0.0, "percent_of_the_clean_work": -0.1}}, "agreement": "In RPBE it lowers the work of separation of the boundary. In r²SCAN and PBEsol the value is within 0.05 eV of zero. They span 0.21 eV, or 117% of the largest.", "on_another_form": "In PBEsol the change is that of another of r²SCAN's forms there, which lies lower in that method."}, "with_the_guest_left_where_that_cut_finds_it": {"form": "added, in the outermost plane of a face", "r²SCAN": {"guest_to_neighbours_A": {"Mo": [2.0, 2.06, 2.07, 2.16]}, "largest_move_of_the_host_A": 0.32, "guest_Bader_charge_e": -1.35, "change_in_work_function_eV": 0.09, "segregation_energy_eV": -2.35}, "change_in_work_of_separation_eV_per_guest": {"r²SCAN": 0.04, "PBEsol": 0.03, "RPBE": -0.1}, "at_this_coverage": {"r²SCAN": {"J_m2": 0.01, "percent_of_the_clean_work": 0.2}}, "agreement": "In RPBE it lowers the work of this parting, which isn't the easiest. In r²SCAN and PBEsol the value is within 0.05 eV of zero. They span 0.14 eV, or 140% of the largest."}}, "structure": {"about": "The lowest form at the boundary, relaxed in r²SCAN, in Å, from the guest outwards. The boundary is normal to z.", "cell": [[6.684, 6.684, 0.0], [-6.684, 6.684, 0.0], [0.0, 0.0, 25.712]], "atoms": "N 0.00 0.00 0.00; Mo 0.00 1.99 -0.38; Mo 0.00 -0.91 1.83; Mo 0.00 -0.45 -2.01; Mo 2.08 0.14 -0.01; Mo -2.08 0.14 -0.01; Mo 2.25 -1.97 -1.51; Mo -2.25 -1.97 -1.51; Mo 2.27 0.50 2.57; Mo -2.27 0.50 2.57; Mo -2.23 1.06 -2.52; Mo 2.23 1.06 -2.52; Mo 0.00 -3.37 -1.08; Mo 2.24 -2.47 1.32; Mo -2.24 -2.47 1.32; Mo 0.00 2.01 3.05; Mo -2.21 2.73 1.27; Mo 2.20 2.73 1.27; Mo 0.00 2.54 -3.06; Mo 0.00 -3.95 1.27; Mo 2.25 3.37 -1.07; Mo -2.25 3.37 -1.06; Mo 0.00 -2.67 -3.60; Mo 0.00 4.28 1.33; Mo 0.00 -0.19 4.57; Mo 0.00 0.32 -4.63; Mo 4.42 1.69 -0.30; Mo -4.42 1.69 -0.30; Mo 0.00 -3.14 3.61; Mo 2.22 -1.18 -4.11; Mo -2.22 -1.18 -4.11; Mo 4.43 -0.41 -1.92; Mo -4.43 -0.41 -1.92; Mo 4.46 -0.91 1.71; Mo -4.46 -0.91 1.72; Mo 2.24 -1.68 4.02; Mo -2.24 -1.68 4.02; Mo 0.00 4.82 -1.49; Mo 2.23 3.56 3.59; Mo -2.23 3.56 3.59; Mo -2.23 -4.17 -3.04; Mo 2.23 -4.17 -3.04; Mo 2.23 1.28 5.14; Mo -2.23 1.28 5.14; Mo 4.46 2.00 3.04; Mo -4.46 2.00 3.04; Mo -2.22 4.03 -3.58; Mo 2.22 4.03 -3.59; Mo 2.23 1.80 -5.14; Mo -2.23 1.80 -5.14; Mo 0.00 -5.62 -2.51; Mo 0.00 2.77 5.64; Mo 4.46 -0.20 4.57; Mo -4.46 -0.20 4.57; Mo 0.00 -6.41 -0.02; Mo -4.45 0.31 -4.61; Mo 4.45 0.31 -4.61; Mo 0.00 5.02 4.02; Mo 0.00 -1.91 -6.20; Mo 0.00 3.30 -5.68; Mo 0.00 -2.41 6.15; Mo 0.00 -6.19 2.55; Mo 0.00 5.52 -4.09; Mo 2.23 -3.40 -5.67; Mo -2.23 -3.40 -5.67; Mo 0.00 -4.89 -5.14; Mo 2.23 -0.43 -6.73; Mo -2.23 -0.43 -6.73; Mo 2.23 -0.93 6.68; Mo -2.23 -0.93 6.68; Mo 2.23 -3.91 5.64; Mo -2.23 -3.91 5.64; Mo 0.00 0.55 7.20; Mo 0.00 1.07 -7.24; Mo 0.00 -5.40 5.13; Mo 2.22 4.27 6.15; Mo -2.23 4.27 6.15; Mo 4.46 -1.91 -6.19; Mo -4.46 -1.91 -6.19; Mo 2.23 2.04 7.74; Mo -2.23 2.04 7.74; Mo 2.23 2.57 -7.74; Mo -2.23 2.57 -7.74; Mo 4.46 0.55 7.20; Mo -4.46 0.55 7.20; Mo 4.45 1.07 -7.24; Mo -4.45 1.07 -7.24; Mo 0.00 -4.11 -7.75; Mo 0.00 5.75 6.68; Mo 0.00 -1.66 8.78; Mo 0.00 -1.16 -8.86; Mo 0.00 3.53 8.26; Mo 2.23 -2.64 -8.31; Mo -2.23 -2.64 -8.31; Mo 0.00 -4.64 7.74; Mo 2.23 -3.16 8.26; Mo -2.23 -3.16 8.26; Mo 0.00 6.26 -6.72; Mo 0.00 4.04 -8.31; Mo 2.23 0.28 -9.27; Mo -2.23 0.28 -9.27; Mo 2.23 -0.19 9.29; Mo -2.23 -0.19 9.29; Mo 0.00 1.31 9.84; Mo 4.45 -1.66 8.77; Mo -4.46 -1.66 8.77; Mo 4.46 -1.16 -8.86; Mo -4.46 -1.16 -8.86; Mo 0.00 1.85 -9.83; Mo 0.00 -3.32 -10.32; Mo 4.46 1.31 9.84; Mo -4.46 1.31 9.84; Mo 2.23 2.79 10.35; Mo -2.23 2.79 10.35; Mo -4.46 1.85 -9.83; Mo 4.46 1.85 -9.83; Mo 0.00 -3.90 10.35; Mo 2.23 3.36 -10.32; Mo -2.23 3.36 -10.32; Mo 0.00 -6.40 -9.27; Mo 0.00 6.49 9.29; Mo 2.23 -2.42 10.91; Mo -2.23 -2.42 10.91; Mo 0.00 -0.93 11.39; Mo 2.23 -1.91 -11.14; Mo -2.23 -1.92 -11.14; Mo 0.00 -0.40 -11.56; Mo 0.00 4.27 10.91; Mo 2.23 1.11 -11.58; Mo -2.23 1.11 -11.58; Mo 2.23 0.49 11.80; Mo -2.23 0.49 11.80; Mo 0.00 4.77 -11.14; Mo 4.45 -0.93 11.40; Mo -4.46 -0.93 11.40; Mo 4.46 -0.40 -11.56; Mo -4.46 -0.40 -11.56; Mo 0.00 2.11 12.52; Mo 0.00 -5.57 -11.58; Mo 0.00 -3.10 12.82; Mo 0.00 -6.19 11.80; Mo 4.46 2.11 12.52; Mo -4.46 2.11 12.52; Mo 2.23 3.59 12.82; Mo -2.23 3.59 12.82"}, "run_times": ["relaxations with the learned potential PET-MAD, which propose the guest's sites, 4 runs (128 to 144 atoms): 62 to 553 s each on 16 vCPUs (AMD EPYC).", "r²SCAN relaxation, 16 runs (128 to 145 atoms): 151 to 1,296 s each on 8 vCPUs (AMD EPYC, Intel Xeon).", "r²SCAN single point, with a search for lower electronic states, in the DFT code, 12 runs (128 to 145 atoms): 35 to 76 s each on one H200.", "PBEsol stresses of the perfect crystal, for its lattice, in the DFT code (1 atoms): 5 s on 16 vCPUs (AMD EPYC).", "PBEsol single point, with a search for lower electronic states, in the DFT code, 2 runs (128 to 129 atoms): 269 to 284 s each on 16 vCPUs (AMD EPYC).", "RPBE stresses of the perfect crystal, for its lattice, in the DFT code (1 atoms): 4 s on 16 vCPUs (AMD EPYC).", "RPBE single point, with a search for lower electronic states, in the DFT code, 2 runs (128 to 129 atoms): 164 to 181 s each on 16 vCPUs (AMD EPYC).", "r²SCAN single point, with a search for lower electronic states, in the DFT code (145 atoms): 48 s on one H100.", "PBEsol single point, with a search for lower electronic states, in the DFT code, 5 runs (144 to 145 atoms): 27 to 41 s each on one H200.", "RPBE single point, with a search for lower electronic states, in the DFT code, 5 runs (144 to 145 atoms): 32 to 40 s each on one H200.", "r²SCAN relaxation, 9 runs (144 to 145 atoms): 18 to 35 s each on one H200.", "r²SCAN relaxation, 2 runs (143 to 145 atoms): 20 to 35 s each on one H100."]}